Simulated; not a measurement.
{"property": "how strain changes a point defect's energies", "host": "orthorhombic Si2N2O", "formula": "Si2N2O", "defect": "C on a site of N paired with N on a site of O", "symbol": "C_N–N_O", "method": "Plane-wave PAW DFT, in a supercell of 160 sites with one k-point away from Γ, Gaussian smearing of 0.01 eV and no symmetry, at 0 K and without vibrations, dispersion or spin–orbit coupling. Each charge starts from its own lowest site, structure and spin, which a search of many sites, rebonded shapes and random moves had found in r²SCAN and HSE06, without strain and with an older build. HSE06 relaxed the atoms to 0.005 eV/Å without strain, and to 0.01 at each strain of the series. DD-r²SCAN and r²SCAN each moved the atoms again, without strain. Each method has its own lattice and elastic constants, and its cutoff's middle is 510 eV in HSE06, 570 eV in DD-r²SCAN and 570 eV in r²SCAN. DD-r²SCAN is a dielectric-dependent global hybrid on r²SCAN, whose 31.1% of exact exchange is the inverse of r²SCAN's optical permittivity. Each relaxed cell was searched for lower electronic states, with an open shell's net spin held. A strained one starts from the unstrained structure and magnetic order, so another form may come lower under strain. Dipoles come from the stress less the perfect supercell's, averaged over the defect's own symmetry. Charged formation energies have Kumagai and Oba's correction, with r²SCAN's static permittivity and its slope in the strain. Their dipoles take the band edge's own slope, in place of the program's estimated offset.", "known_error": "Against measurements, and as a share of their mean size, HSE06 missed the volumes of 12 dopants in Si, Ge, GaAs and diamond by 20% on average, the pressure shifts of 16 levels in Si, Ge, GaAs and InP by 19%, and the traceless dipoles of 6 defects in Si and diamond by 26%, with every clear sign right. Most of those levels' shifts are largely the band's own. No other host was checked, and so no oxide or nitride.", "definitions": "Strain and stress are positive in tension. The conventional cell's a lies along x and its b in the plane of x and y, and tensors are listed as xx, yy, zz, yz, xz and xy. The elastic dipole is minus the formation energy's slope in the strain, with the atoms' chemical potentials fixed. The relaxation volume is that energy's slope in the pressure, where 1 Å³ is 6.24 meV/GPa. It's the crystal's change of volume at a fixed number of sites. An atom's listed neighbours are only its nearest, and may leave out bonds that are over about a tenth longer. A charged defect's values depend on where its electrons go, and have the Fermi level tied to the valence band's top unless they name the conduction band. Where a strain splits either edge, dipoles and slopes take its mean, while the series takes the highest valence state and the lowest conduction one. Under biaxial strain the crystal is a film on the named plane with a free face, and under uniaxial stress a bar along the named direction with free sides, both by linear elasticity. The values hold only for the printed form and its copies under the host's symmetry. Any form on an unlike site or along an unlike bond wasn't strained, though it can lie close in energy and have slopes of the other sign.", "notes": ["By the search it can also take the charge -2 and +2, at which it wasn't strained.", "All the methods share a supercell and k-point that needn't have the host's symmetry. Where an unpaired electron has nearly equal orbitals to choose from, that can pick one or turn the dipole."], "host_crystal": {"space_group": "Cmc2_1", "a_b_c_Å": {"HSE06": [8.887, 5.506, 4.857], "DD-r²SCAN": [8.832, 5.474, 4.829], "r²SCAN": [8.885, 5.501, 4.856]}, "volume_per_atom_Å3": {"HSE06": 11.88, "DD-r²SCAN": 11.67, "r²SCAN": 11.87}, "bulk_modulus_GPa": {"HSE06": 143, "DD-r²SCAN": 147, "r²SCAN": 134}, "elastic_constants_in_HSE06_GPa": {"C11": 337, "C12": 91, "C13": 59, "C22": 260, "C23": 39, "C33": 337, "C44": 143, "C55": 64, "C66": 80}, "band_gap_eV": {"HSE06": 6.59, "DD-r²SCAN": 8.2, "r²SCAN": 5.63}, "gap_under_pressure_meV_per_GPa": {"HSE06": 57.8, "DD-r²SCAN": 63.2, "r²SCAN": 66.4}, "dipole_to_add_per_unit_charge_for_the_conduction_band_in_HSE06_eV": [11.1, 5.8, 9.1, 0.0, 0.0, 0.0]}, "states": [{"charge": 1, "net_spin_μB": 1, "structure_in_HSE06": {"point_group_within_0.04_Å": "1", "in_words": "One C has 1 N at 1.47 Å and 3 Si at 1.83 to 2.02 Å, and lies 0.57 Å from a site of N, which in the perfect crystal has 3 neighbours at a mean 1.72 Å. One N lies between the sites, with 1 C at 1.47 Å, 1 Si at 1.71 Å and 1 Si at 1.87 Å. A site of O, which in the perfect crystal has 2 neighbours at a mean 1.62 Å, is empty, with 1 Si at 1.56 Å and 1 Si at 1.90 Å from its middle. The host's other largest moves are Si by 0.35 Å and O by 0.31 Å. The largest moments, in μB, are 0.40 on N and 0.24 on C.", "nearest_atoms_Å": ["N -0.22 -0.07 -0.07", "C 0.81 0.23 0.94", "Si -2.04 0.19 -0.46", "Si 1.30 0.14 -0.83", "Si 0.80 1.90 1.83", "Si 2.18 -1.02 1.74", "O -0.73 2.35 1.66"]}, "Bader_charges_and_volumes_in_HSE06": "C -1.46 e and 15.0 Å³; N -1.58 e and 16.9 Å³; the perfect host's N -2.39 e and 17.4 Å³; the perfect host's O -1.69 e and 17.7 Å³; the perfect host's Si +3.24 e and 3.0 Å³", "elastic_dipole_eV": {"HSE06": [-13.0, 0.1, 1.6, 1.8, -12.7, -2.3], "DD-r²SCAN": [-13.8, 0.0, 1.7, 1.8, -13.2, -2.4], "r²SCAN": [-13.0, -0.4, 1.8, 1.7, -12.5, -2.3]}, "relaxation_volume_Å3": {"HSE06": -3.1, "DD-r²SCAN": -3.3, "r²SCAN": -3.6}, "relaxation_volume_with_the_Fermi_level_at_the_conduction_band_Å3": {"HSE06": 6.2, "DD-r²SCAN": 6.9, "r²SCAN": 7.0}, "slopes_of_the_formation_energy": {"meV_per_%_of_biaxial_strain": {"(0 0 1)": {"HSE06": 133, "DD-r²SCAN": 143, "r²SCAN": 139}}, "meV_per_%_of_strain_under_uniaxial_stress": {"[1 0 0]": {"HSE06": 132, "DD-r²SCAN": 140, "r²SCAN": 131}}}}, {"charge": 0, "net_spin_μB": 0, "structure_in_HSE06": {"point_group_within_0.1_Å": "1", "in_words": "One C has 1 N at 1.68 Å and 3 Si at 1.79 to 1.89 Å, and lies 0.46 Å from a site of N, which in the perfect crystal has 3 neighbours at a mean 1.72 Å. One N lies between the sites, with 2 Si at 1.67 to 1.75 Å and 1 C at 1.68 Å. A site of O, which in the perfect crystal has 2 neighbours at a mean 1.62 Å, is empty, with 1 Si at 1.48 Å and 1 Si at 1.82 Å from its middle.", "nearest_atoms_Å": ["N -0.30 -0.16 -0.12", "C 0.91 0.26 0.98", "Si -1.98 0.19 -0.44", "Si 1.19 0.21 -0.79", "Si 0.82 1.92 1.79", "Si 2.11 -0.95 1.77"]}, "Bader_charges_and_volumes_in_HSE06": "C -1.94 e and 16.1 Å³; N -1.82 e and 18.4 Å³", "elastic_dipole_eV": {"HSE06": [-9.8, 2.0, 4.4, 0.1, -11.5, -1.2], "DD-r²SCAN": [-10.0, 2.1, 4.7, 0.1, -11.9, -1.3], "r²SCAN": [-8.5, 2.4, 5.1, 0.1, -10.9, -1.3]}, "relaxation_volume_Å3": {"HSE06": -0.2, "DD-r²SCAN": -0.1, "r²SCAN": 0.5}, "slopes_of_the_formation_energy": {"meV_per_%_of_biaxial_strain": {"(0 0 1)": {"HSE06": 91, "DD-r²SCAN": 92, "r²SCAN": 74}}, "meV_per_%_of_strain_under_uniaxial_stress": {"[1 0 0]": {"HSE06": 111, "DD-r²SCAN": 113, "r²SCAN": 99}}}}, {"charge": -1, "net_spin_μB": 1, "structure_in_HSE06": {"point_group_within_0.04_Å": "1", "in_words": "One C has 3 Si at 1.79 to 1.82 Å, and lies on a site of N, which in the perfect crystal has 3 neighbours at a mean 1.72 Å. One N has 2 Si at 1.62 Å, and lies 0.17 Å from a site of O, which in the perfect crystal has 2 neighbours at a mean 1.62 Å. The largest moments, in μB, are 0.58 on C.", "nearest_atoms_Å": ["N 1.32 -0.38 0.18", "C -1.30 0.40 -0.19", "Si 2.85 -0.77 0.51", "Si -0.19 -0.83 0.55", "Si -1.57 0.27 -1.95", "Si -1.60 2.00 0.58"]}, "Bader_charges_and_volumes_in_HSE06": "C -2.31 e and 18.9 Å³; N -2.28 e and 22.4 Å³", "elastic_dipole_eV": {"HSE06": [11.1, 5.6, 8.7, -0.5, 0.2, -0.5], "DD-r²SCAN": [11.8, 5.5, 8.9, -0.6, 0.3, -0.6], "r²SCAN": [11.0, 6.0, 9.1, -0.5, 0.2, -0.4]}, "relaxation_volume_Å3": {"HSE06": 9.0, "DD-r²SCAN": 8.9, "r²SCAN": 9.9}, "relaxation_volume_with_the_Fermi_level_at_the_conduction_band_Å3": {"HSE06": -0.3, "DD-r²SCAN": -1.2, "r²SCAN": -0.7}, "slopes_of_the_formation_energy": {"meV_per_%_of_biaxial_strain": {"(0 0 1)": {"HSE06": -142, "DD-r²SCAN": -149, "r²SCAN": -148}}, "meV_per_%_of_strain_under_uniaxial_stress": {"[1 0 0]": {"HSE06": -81, "DD-r²SCAN": -88, "r²SCAN": -81}}}}], "levels": [{"transition": "(+1/0)", "above_the_valence_band_eV": {"HSE06": 0.83, "DD-r²SCAN": 1.69, "r²SCAN": 0.24}, "growth_of_its_distance_from_the_valence_band_meV_per_GPa": {"HSE06": 18, "DD-r²SCAN": 19, "r²SCAN": 26}, "growth_of_its_distance_from_the_conduction_band_meV_per_GPa": {"HSE06": 40, "DD-r²SCAN": 44, "r²SCAN": 41}}, {"transition": "(0/-1)", "notes": ["These charges' lowest forms are different centres, on unlike sites, along unlike axes or with their parts exchanged. So this level and its shifts hold only if the defect can move from one to the other."], "above_the_valence_band_eV": {"HSE06": 2.22, "DD-r²SCAN": 2.93, "r²SCAN": 1.39}, "growth_of_its_distance_from_the_valence_band_meV_per_GPa": {"HSE06": 58, "DD-r²SCAN": 57, "r²SCAN": 59}, "growth_of_its_distance_from_the_conduction_band_meV_per_GPa": {"HSE06": 0, "DD-r²SCAN": 7, "r²SCAN": 8}}], "agreement_of_the_methods": "Each of the defect's volumes and slopes has 3 methods. Of the 14 that aren't close to zero, they agree on every sign, and their range is a median 11% of the largest size. They agree on the order of the charges' volumes.", "series_in_HSE06": {"hydrostatic_pressure": {"volume_change_%": [-1.5, 0.0, 1.5], "pressure_GPa": [2.08, 0.0, -2.21], "band_gap_eV": [6.716, 6.587, 6.467], "charge_+1": {"change_in_formation_energy_meV": [-47, 0, 34], "the_same_at_the_conduction_band_meV": [82, 0, -87], "mean_distance_from_C_to_its_1_nearest_N_Å": [1.468, 1.474, 1.481], "mean_distance_from_N_to_its_1_nearest_C_Å": [1.468, 1.474, 1.481]}, "charge_0": {"change_in_formation_energy_meV": [-3, 0, 1], "mean_distance_from_C_to_its_1_nearest_N_Å": [1.665, 1.682, 1.702], "mean_distance_from_N_to_its_2_nearest_Si_Å": [1.706, 1.71, 1.714]}, "charge_-1": {"change_in_formation_energy_meV": [121, 0, -120], "mean_distance_from_C_to_its_3_nearest_Si_Å": [1.799, 1.802, 1.806], "mean_distance_from_N_to_its_2_nearest_Si_Å": [1.62, 1.62, 1.62]}, "(+1/0)_above_the_valence_band_eV": [0.876, 0.833, 0.8], "(0/-1)_between_different_centres_above_the_valence_band_eV": [2.342, 2.217, 2.096]}, "biaxial_strain_on_(0 0 1)": {"strain_%": [-2.0, -1.0, 0.0, 1.0, 2.0], "stress_GPa": [-6.86, -3.59, 0.0, 3.87, 7.85], "volume_change_per_unit_strain": 1.71, "band_gap_eV": [6.892, 6.735, 6.587, 6.447, 6.306], "rise_of_the_valence_top_beyond_its_mean_slope_meV": [-27, -7, 0, -6, -22], "charge_+1": {"change_in_formation_energy_meV": [-327, -150, 0, 112, 182], "the_same_at_the_conduction_band_meV": [-22, -2, 0, -28, -99], "mean_distance_from_C_to_its_1_nearest_N_Å": [1.459, 1.467, 1.474, 1.482, 1.488], "mean_distance_from_N_to_its_1_nearest_C_Å": [1.459, 1.467, 1.474, 1.482, 1.488]}, "charge_0": {"change_in_formation_energy_meV": [-193, -95, 0, 82, 143], "mean_distance_from_C_to_its_1_nearest_N_Å": [1.636, 1.656, 1.682, 1.715, 1.761], "mean_distance_from_N_to_its_2_nearest_Si_Å": [1.698, 1.704, 1.71, 1.717, 1.724]}, "charge_-1": {"change_in_formation_energy_meV": [286, 142, 0, -142, -289], "mean_distance_from_C_to_its_3_nearest_Si_Å": [1.797, 1.799, 1.802, 1.807, 1.813], "mean_distance_from_N_to_its_2_nearest_Si_Å": [1.619, 1.619, 1.62, 1.622, 1.625]}, "(+1/0)_above_the_valence_band_eV": [0.966, 0.888, 0.833, 0.803, 0.793], "(0/-1)_between_different_centres_above_the_valence_band_eV": [2.696, 2.454, 2.217, 1.993, 1.785]}, "uniaxial_stress_along_[1 0 0]": {"strain_%": [-1.0, 0.0, 1.0], "stress_GPa": [-2.97, 0.0, 3.0], "volume_change_per_unit_strain": 0.53, "band_gap_eV": [6.659, 6.587, 6.501], "charge_+1": {"change_in_formation_energy_meV": [-136, 0, 126], "the_same_at_the_conduction_band_meV": [-65, 0, 40], "mean_distance_from_C_to_its_1_nearest_N_Å": [1.47, 1.474, 1.478], "mean_distance_from_N_to_its_1_nearest_C_Å": [1.47, 1.474, 1.478]}, "charge_0": {"change_in_formation_energy_meV": [-114, 0, 107], "mean_distance_from_C_to_its_1_nearest_N_Å": [1.661, 1.682, 1.706], "mean_distance_from_N_to_its_2_nearest_Si_Å": [1.705, 1.71, 1.715]}, "charge_-1": {"change_in_formation_energy_meV": [76, 0, -84], "mean_distance_from_C_to_its_3_nearest_Si_Å": [1.8, 1.802, 1.804], "mean_distance_from_N_to_its_2_nearest_Si_Å": [1.619, 1.62, 1.621]}, "(+1/0)_above_the_valence_band_eV": [0.854, 0.833, 0.813], "(0/-1)_between_different_centres_above_the_valence_band_eV": [2.408, 2.217, 2.026]}}, "run_times": ["HSE06 relaxation and search for lower states of the perfect supercell, in the DFT code (160 atoms): 24 s on one H200.", "HSE06 relaxation and search for lower states, in the DFT code, 3 runs (160 atoms): 25 to 30 s each on one H100.", "HSE06 relaxations and searches for lower states under strain of the perfect supercell, in the DFT code, 3 runs (160 atoms): 44 to 80 s each on one H200.", "HSE06 relaxations and searches for lower states under strain, in the DFT code, 3 runs (160 atoms): 147 to 155 s each on one H100.", "DD-r²SCAN relaxation and search for lower states of the perfect supercell, in the DFT code (160 atoms): 47 s on one H200.", "DD-r²SCAN relaxation and search for lower states, in the DFT code, 3 runs (160 atoms): 34 to 44 s each on one H100.", "r²SCAN relaxation and search for lower states of the perfect supercell, in the DFT code (160 atoms): 101 s on 8 vCPUs (AMD EPYC).", "r²SCAN relaxation and search for lower states, in the DFT code, 3 runs (160 atoms): 152 to 255 s each on 8 vCPUs (AMD EPYC 9755)."]}